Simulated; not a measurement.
{"material": "Pnma Ca₂GeO₄(010) on R-3m CaCN₂(01-12)", "family": "junctions of semiconductors and insulators", "design": {"substrate": "CaCN2", "film": "Ca2GeO4", "fit": 1}, "method": "One abrupt interface between two stoichiometric slabs in vacuum, at 0 K, with the film strained to the substrate. Indices are on the axes of each space group's standard setting. Each crystal was relaxed beforehand in r²SCAN+rVV10 in VASP. The learned potential PET-MAD ranked its faces and endings, and with D3 chose the arrangement, and but for magnetic metals and some other magnets set the film's thinning and inner displacements and each slab's far face, which DFT holds as they are. r²SCAN+rVV10 in our DFT code (PAW, 480 eV, dipole correction) relaxed up to 6 Å on each side of the interface, and the same atoms of each slab alone, for up to three pairs of endings. The values are those of the pair with the highest work of separation less the cost of its two cuts, which is the potential's less what the bare slabs gain in DFT. Band edges are those of the unstrained bulk crystals in HSE06, plus any spin–orbit shift from r²SCAN in VASP, lined up by the atoms' potentials in each slab's middle, and followed to the interface along any field there.", "check_against_measurements": {"summary": "The valence offsets were compared with published measurements on 103 pairs, whatever face was measured, and the conduction offsets on 40, many of them derived from measured gaps. They were 0.91 and 0.93 eV off (root mean square). Half of the valence offsets were within 0.38 eV, but 19 missed by over 1 eV, and the worst by 3.9 eV. Sorted afterwards, those with a face that is said to be made neutral by a partly filled plane, or with a warning of a field, did no better than predicting no change, and those with a gap of over 6 eV were about 1.2 eV off. The work and the dipole are unchecked. About a fifth of the library was added after this comparison: most of its magnets, ordered alloys and semimetals, every crystal of over 24 atoms, and those with Pr, Nd or a noble gas.", "properties": {"valence offset": {"bar": "missed, with a mean error in a change of 0.92 eV, against a bar of 0.35 and 1.76 for predicting no change", "least_change_taken_as_resolved": "0.95 eV"}, "conduction offset": {"bar": "missed, with a mean error in a change of 0.70 eV, against a bar of 0.35 and 1.42 for predicting no change", "least_change_taken_as_resolved": "0.95 eV"}}}, "known_limit": "Our DFT code often warns that a k-mesh, which is shifted off Γ, lacks the crystal's symmetry. For 107 bulk crystals with that warning, the HSE06 gaps were within 0.1 eV of VASP's. Its effect on the slabs is untested.", "warnings": ["Only those faces of Ca₂GeO₄ that have small cells were tried, so it may have one of lower energy.", "Nothing tests how far the two crystals would react in time, or whether this interface could be grown. Other faces, endings or oxygen contents can give very different values."], "caution": "Some of these results are doubtful; see the notes after them.", "substrate": {"formula": "CaCN2", "space_group": "R-3m", "lattice_lengths_A": [3.667, 3.667, 14.834], "face": "(01-12)", "cells_in_the_ending": 1, "outer_planes_before_relaxing": "N, CaC at 0.5 Å, N at 1.0 Å, N at 2.9 Å", "on_the_relaxed_bare_face": "each element's outermost atom lies at a depth of 0.0 Å for N, 0.4 Å for C and 0.4 Å for Ca", "hse06_gap_eV": 4.85, "r2scan_rvv10_gap_without_spin_orbit_coupling_eV": 3.92, "spin_orbit_coupling_included": false, "bare_ionisation_energy_eV": 5.4, "bare_electron_affinity_eV": 0.55}, "film": {"formula": "Ca2GeO4", "space_group": "Pnma", "lattice_lengths_A": [11.354, 6.769, 5.237], "face": "(010)", "cells_in_the_ending": 1, "outer_planes_before_relaxing": "CaO₂, Ca₂Ge₂O₄ at 1.7 Å (the cut goes through a plane of Ca₂O₄, and leaves it partly filled, with CaO₂)", "on_the_relaxed_bare_face": "each element's outermost atom lies at a depth of 0.0 Å for O, 0.0 Å for Ca and 1.4 Å for Ge", "note": "The lattice lengths are the unstrained crystal's, and the bare levels the strained film's.", "hse06_gap_eV": 5.45, "r2scan_rvv10_gap_without_spin_orbit_coupling_eV": 4.23, "spin_orbit_coupling_included": true, "bare_ionisation_energy_eV": 6.7, "bare_electron_affinity_eV": 1.25}, "fit": "1 cell of Ca₂GeO₄(010) on 3 of CaCN₂(01-12), with [001] along [01-1-1], in 59.2 Å² and 168 atoms; the film is strained by +2.7% and −3.1% in the plane and +0.2% along its normal", "values": {"valence_offset_eV": -2.09, "conduction_offset_eV": -1.49, "work_of_separation_J_per_m2": 0.97, "shortest_distance_across_A": 2.23, "interface_dipole_eV": -0.79, "alignment": "staggered (type II), with the lower conduction edge in Ca₂GeO₄ and the higher valence edge in CaCN₂"}, "standard_errors": {}, "definitions": {"valence_offset_eV": "The film's valence edge less the substrate's.", "conduction_offset_eV": "The film's conduction edge less the substrate's.", "work_of_separation_J_per_m2": "The energy to part the interface into two relaxed slabs, with the film still strained.", "shortest_distance_across_A": "The shortest distance between an atom of the substrate and one of the film.", "interface_dipole_eV": "How far joining raises the film's levels against the substrate's, from where a common vacuum level puts them."}, "search": ["the learned potential PET-MAD, with D3's dispersion, relaxed 32 placings, and has a work of separation of 0.97 J/m² for this one", "CaCN₂ ends, before relaxing and in one cell of its face, in N, CaC at 0.5 Å, N at 1.0 Å, N at 2.9 Å", "Ca₂GeO₄ ends, before relaxing and in one cell of its face, in CaO₂, Ca₂Ge₂O₄ at 1.7 Å (the cut goes through a plane of Ca₂O₄, and leaves it partly filled, with CaO₂)"], "other_endings": [], "bonding": "shortest distance across 2.23 Å (O–Ca, the film's atom first); contacts within 1.17 times their covalent radii and 0.7 Å of both atoms' shortest: O–Ca 5.1 per nm² at 2.23–2.52 Å, Ca–C 1.7 per nm² at 2.42 Å, Ca–N 5.1 per nm² at 2.54–2.79 Å", "structure": {"cell_A": [[0.0, 5.379, 0.0], [-11.001, 0.0, 0.0], [0.0, 0.0, 53.76]], "symbols": "N Ca C N N Ca C N N Ca C N N Ca C N N Ca C N N Ca C N N Ca C N N Ca C N N Ca C N N Ca C N N Ca C N N Ca C N N Ca C N N Ca C N N Ca C N N Ca C N N Ca C N N Ca C N N Ca C N N Ca C N N Ca C N Ca O O Ca Ca Ge Ge O O O O O O Ca Ca O O Ca Ca Ge Ge O O O O O O Ca Ca O O Ca Ca Ge Ge O O O O O O Ca Ca O O Ca Ca Ge Ge O O O O O O Ca Ca O O Ca Ca Ge Ge O O O O O O Ca Ca O O Ca Ca Ge Ge O O O O O O Ca", "substrate_atoms": 84, "positions_from_the_learned_potential_A": [[-5.5, 1.68, 7.14], [-7.33, 3.15, 7.58], [-5.5, 0.52, 7.5], [-5.5, 4.72, 7.9], [-7.33, 2.97, 9.98], [-5.5, 4.52, 10.4], [-7.33, 1.83, 10.44], [-3.67, 0.7, 10.9], [-5.5, 4.2, 12.86], [-7.33, 0.38, 13.35], [-5.5, 3.07, 13.35], [-5.5, 1.94, 13.83], [-7.33, 0.07, 15.78], [-5.5, 1.63, 16.27], [-7.33, 4.32, 16.27], [-3.67, 3.19, 16.75], [-5.5, 1.32, 18.7], [-7.33, 2.88, 19.19], [-5.5, 0.19, 19.19], [-5.5, 4.44, 19.67], [-7.35, 2.55, 21.62], [-5.55, 4.12, 22.12], [-7.35, 1.44, 22.17], [-3.66, 0.27, 22.58], [-5.62, 3.76, 24.51], [-7.24, 5.37, 25.35], [-5.51, 2.6, 24.94], [-5.4, 1.47, 25.36], [-1.83, 1.68, 7.14], [-3.66, 3.15, 7.58], [-1.83, 0.52, 7.5], [-1.83, 4.72, 7.9], [-3.67, 2.97, 9.98], [-1.83, 4.52, 10.4], [-3.67, 1.83, 10.44], [-11.0, 0.7, 10.9], [-1.83, 4.2, 12.86], [-3.67, 0.38, 13.35], [-1.83, 3.07, 13.35], [-1.83, 1.94, 13.83], [-3.67, 0.07, 15.78], [-1.83, 1.63, 16.27], [-3.67, 4.32, 16.27], [-0.0, 3.19, 16.75], [-1.83, 1.32, 18.7], [-3.67, 2.88, 19.19], [-1.83, 0.19, 19.19], [-1.83, 4.44, 19.67], [-3.67, 2.54, 21.64], [-1.83, 4.12, 22.09], [-3.67, 1.41, 22.11], [-10.98, 0.31, 22.58], [-1.81, 3.68, 24.57], [-3.8, 5.21, 24.98], [-1.87, 2.5, 24.92], [-1.91, 1.4, 25.47], [-9.17, 1.68, 7.14], [-11.0, 3.15, 7.58], [-9.16, 0.52, 7.5], [-9.16, 4.72, 7.9], [-0.0, 2.97, 9.98], [-9.17, 4.52, 10.4], [-11.0, 1.83, 10.44], [-7.33, 0.7, 10.9], [-9.17, 4.2, 12.86], [0.0, 0.38, 13.35], [-9.17, 3.07, 13.35], [-9.17, 1.94, 13.83], [-11.0, 0.07, 15.78], [-9.17, 1.63, 16.27], [0.0, 4.32, 16.27], [-7.33, 3.19, 16.75], [-9.17, 1.32, 18.7], [0.0, 2.88, 19.19], [-9.17, 0.19, 19.19], [-9.17, 4.44, 19.67], [-10.99, 2.57, 21.62], [-9.12, 4.13, 22.14], [-10.99, 1.44, 22.09], [-7.37, 0.34, 22.71], [-9.1, 3.89, 24.59], [-10.79, 0.19, 24.97], [-9.06, 2.82, 25.19], [-9.03, 1.77, 25.83], [-6.13, 1.0, 46.59], [-3.87, 1.28, 46.2], [-8.18, 2.19, 46.62], [-4.1, 3.34, 44.83], [-9.76, 0.84, 45.23], [-2.42, 0.93, 45.2], [-7.72, 3.14, 45.22], [-6.13, 2.42, 44.93], [-0.82, 1.64, 45.45], [-2.27, 4.6, 45.04], [-7.58, 4.9, 45.34], [-8.65, 2.4, 43.89], [-2.86, 1.86, 43.7], [-0.99, 3.31, 43.73], [-6.8, 0.76, 43.42], [-4.92, 4.66, 43.17], [-10.23, 5.01, 43.26], [-9.13, 3.38, 41.79], [-3.53, 0.75, 41.83], [-0.08, 0.33, 41.86], [-5.64, 3.81, 41.8], [-7.23, 4.59, 41.79], [-1.64, 4.87, 41.89], [-0.14, 2.08, 41.84], [-5.7, 2.06, 41.82], [-10.34, 4.94, 40.43], [-4.84, 4.57, 40.43], [-6.66, 0.73, 40.14], [-1.17, 3.42, 40.14], [-3.0, 1.89, 39.84], [-8.49, 2.26, 39.85], [-4.25, 3.47, 38.44], [-9.75, 0.67, 38.44], [-2.24, 1.1, 38.44], [-7.74, 3.04, 38.44], [-6.15, 2.23, 38.44], [-0.65, 1.89, 38.44], [-2.15, 4.73, 38.44], [-7.68, 4.79, 38.44], [-8.49, 2.26, 37.03], [-3.0, 1.89, 37.04], [-1.16, 3.42, 36.75], [-6.67, 0.73, 36.74], [-4.84, 4.57, 36.46], [-10.33, 4.94, 36.45], [-9.08, 3.37, 35.05], [-3.59, 0.79, 35.05], [-0.09, 0.35, 35.05], [-5.59, 3.8, 35.05], [-7.19, 4.6, 35.05], [-1.69, 4.95, 35.05], [-0.19, 2.1, 35.05], [-5.65, 2.05, 35.05], [-10.34, 4.94, 33.65], [-4.84, 4.57, 33.64], [-6.66, 0.73, 33.35], [-1.17, 3.42, 33.35], [-3.0, 1.89, 33.06], [-8.49, 2.26, 33.07], [-4.31, 3.47, 31.61], [-9.68, 0.67, 31.74], [-2.21, 1.11, 31.7], [-7.74, 3.03, 31.63], [-6.19, 2.18, 31.59], [-0.59, 1.85, 31.76], [-2.16, 4.74, 31.7], [-7.66, 4.78, 31.64], [-8.57, 2.32, 30.22], [-2.88, 1.99, 30.32], [-0.92, 3.42, 30.18], [-6.85, 0.69, 29.73], [-5.05, 4.62, 29.68], [-10.13, 4.99, 29.7], [-9.08, 3.32, 28.11], [-3.71, 0.73, 28.61], [-0.12, 0.38, 28.45], [-5.45, 3.73, 28.16], [-7.03, 4.43, 27.7], [-1.72, 5.05, 28.74], [-0.21, 2.12, 28.35], [-5.55, 2.03, 28.47], [-10.69, 4.77, 27.05], [-4.01, 4.19, 27.17], [-1.71, 3.51, 27.12]], "relaxed_positions_A": [[-5.5, 1.68, 7.14], [-7.33, 3.15, 7.58], [-5.5, 0.52, 7.5], [-5.5, 4.72, 7.9], [-7.33, 2.97, 9.98], [-5.5, 4.52, 10.4], [-7.33, 1.83, 10.44], [-3.67, 0.7, 10.9], [-5.5, 4.2, 12.86], [-7.33, 0.38, 13.35], [-5.5, 3.07, 13.35], [-5.5, 1.94, 13.83], [-7.33, 0.07, 15.78], [-5.5, 1.63, 16.27], [-7.33, 4.32, 16.27], [-3.67, 3.19, 16.75], [-5.5, 1.32, 18.7], [-7.33, 2.88, 19.19], [-5.5, 0.19, 19.19], [-5.5, 4.44, 19.67], [-7.34, 2.55, 21.61], [-5.55, 4.13, 22.11], [-7.35, 1.45, 22.16], [-3.66, 0.28, 22.57], [-5.61, 3.77, 24.48], [-7.24, 5.37, 25.33], [-5.51, 2.61, 24.9], [-5.4, 1.47, 25.33], [-1.83, 1.68, 7.14], [-3.66, 3.15, 7.58], [-1.83, 0.52, 7.5], [-1.83, 4.72, 7.9], [-3.67, 2.97, 9.98], [-1.83, 4.52, 10.4], [-3.67, 1.83, 10.44], [-11.0, 0.7, 10.9], [-1.83, 4.2, 12.86], [-3.67, 0.38, 13.35], [-1.83, 3.07, 13.35], [-1.83, 1.94, 13.83], [-3.67, 0.07, 15.78], [-1.83, 1.63, 16.27], [-3.67, 4.32, 16.27], [0.0, 3.19, 16.75], [-1.83, 1.32, 18.7], [-3.67, 2.88, 19.19], [-1.83, 0.19, 19.19], [-1.83, 4.44, 19.67], [-3.66, 2.55, 21.64], [-1.83, 4.13, 22.09], [-3.66, 1.42, 22.11], [-10.98, 0.31, 22.55], [-1.8, 3.7, 24.55], [-3.79, 5.22, 24.97], [-1.87, 2.5, 24.88], [-1.9, 1.41, 25.43], [-9.17, 1.68, 7.14], [-11.0, 3.15, 7.58], [-9.16, 0.52, 7.5], [-9.16, 4.72, 7.9], [-0.0, 2.97, 9.98], [-9.17, 4.52, 10.4], [-11.0, 1.83, 10.44], [-7.33, 0.7, 10.9], [-9.17, 4.2, 12.86], [0.0, 0.38, 13.35], [-9.17, 3.07, 13.35], [-9.17, 1.94, 13.83], [-11.0, 0.07, 15.78], [-9.17, 1.63, 16.27], [0.0, 4.32, 16.27], [-7.33, 3.19, 16.75], [-9.17, 1.32, 18.7], [0.0, 2.88, 19.19], [-9.17, 0.19, 19.19], [-9.17, 4.44, 19.67], [-10.99, 2.59, 21.62], [-9.12, 4.13, 22.13], [-10.99, 1.45, 22.08], [-7.36, 0.35, 22.7], [-9.1, 3.88, 24.57], [-10.79, 0.2, 24.95], [-9.06, 2.81, 25.17], [-9.02, 1.75, 25.8], [-6.14, 1.0, 46.57], [-3.87, 1.28, 46.18], [-8.18, 2.19, 46.6], [-4.11, 3.35, 44.82], [-9.76, 0.84, 45.22], [-2.42, 0.94, 45.19], [-7.73, 3.14, 45.2], [-6.13, 2.43, 44.91], [-0.82, 1.64, 45.43], [-2.28, 4.6, 45.02], [-7.58, 4.9, 45.33], [-8.65, 2.41, 43.87], [-2.86, 1.86, 43.69], [-0.99, 3.32, 43.72], [-6.8, 0.77, 43.41], [-4.92, 4.67, 43.16], [-10.24, 5.02, 43.24], [-9.13, 3.38, 41.77], [-3.54, 0.75, 41.81], [-0.09, 0.34, 41.85], [-5.64, 3.81, 41.78], [-7.24, 4.6, 41.77], [-1.64, 4.87, 41.88], [-0.14, 2.09, 41.82], [-5.71, 2.06, 41.81], [-10.34, 4.95, 40.42], [-4.85, 4.57, 40.41], [-6.67, 0.73, 40.12], [-1.17, 3.42, 40.12], [-3.0, 1.89, 39.83], [-8.49, 2.27, 39.83], [-4.26, 3.47, 38.42], [-9.75, 0.67, 38.42], [-2.25, 1.11, 38.43], [-7.75, 3.04, 38.43], [-6.15, 2.23, 38.42], [-0.65, 1.89, 38.43], [-2.15, 4.74, 38.42], [-7.69, 4.79, 38.42], [-8.5, 2.27, 37.02], [-3.0, 1.9, 37.03], [-1.17, 3.42, 36.73], [-6.67, 0.73, 36.73], [-4.85, 4.57, 36.44], [-10.34, 4.95, 36.43], [-9.09, 3.37, 35.03], [-3.59, 0.79, 35.04], [-0.1, 0.36, 35.03], [-5.6, 3.8, 35.03], [-7.19, 4.61, 35.03], [-1.69, 4.95, 35.03], [-0.19, 2.11, 35.03], [-5.65, 2.05, 35.03], [-10.34, 4.95, 33.63], [-4.85, 4.57, 33.63], [-6.67, 0.73, 33.33], [-1.17, 3.42, 33.34], [-3.0, 1.89, 33.04], [-8.49, 2.27, 33.05], [-4.31, 3.47, 31.59], [-9.68, 0.67, 31.72], [-2.21, 1.11, 31.69], [-7.74, 3.03, 31.61], [-6.19, 2.17, 31.57], [-0.58, 1.86, 31.74], [-2.16, 4.74, 31.68], [-7.66, 4.78, 31.62], [-8.58, 2.33, 30.21], [-2.89, 1.99, 30.3], [-0.93, 3.42, 30.15], [-6.87, 0.69, 29.71], [-5.07, 4.62, 29.66], [-10.13, 4.99, 29.67], [-9.08, 3.33, 28.11], [-3.72, 0.73, 28.61], [-0.13, 0.38, 28.43], [-5.45, 3.73, 28.14], [-7.03, 4.44, 27.67], [-1.72, 5.05, 28.72], [-0.22, 2.12, 28.33], [-5.57, 2.04, 28.45], [-10.69, 4.77, 27.03], [-4.02, 4.2, 27.15], [-1.71, 3.5, 27.08]], "largest_force_eV_per_A": 0.049}, "notes_on_the_results": {"warnings": ["Ca₂GeO₄'s bare levels, and so the dipole, are those of its partly filled plane, and may be far from a real surface's. So may the line-up, where the crystals hardly bond."]}, "run_times": ["structure search with the learned potential PET-MAD and D3 (168 atoms): 586 s on 16 vCPUs (AMD EPYC).", "r²SCAN+rVV10 potentials and edges of a bulk crystal in our DFT code, 2 runs (4 to 28 atoms): 5 to 8 s each on 16 vCPUs (AMD EPYC).", "HSE06 band edges of a bulk crystal in our DFT code (4 atoms): 8 s on 16 vCPUs (Intel Xeon).", "HSE06 band edges of a bulk crystal in our DFT code (28 atoms): 22 s on 60 vCPUs (AMD EPYC).", "r²SCAN+rVV10 relaxation of a slab in our DFT code, 3 runs (84 to 168 atoms): 127 to 451 s each on 16 vCPUs (Intel Xeon).", "r²SCAN+rVV10 single point of a slab in our DFT code, 3 runs (84 to 168 atoms): 34 to 244 s each on 16 vCPUs (Intel Xeon)."]}